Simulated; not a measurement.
{"material": "amorphous Si₄₁Al₃₁Sr₁₉Y₉ oxide", "family": "silicate, aluminate and oxynitride glasses", "design": {"Al": 31, "Mg": 0, "Sr": 19, "La": 0, "Y": 9, "Sc": 0, "Ta": 0, "Ti": 0, "nitrogen": 0}, "nominal_atomic_percent": {"Si": 15.71, "Al": 11.88, "Sr": 7.28, "Y": 3.45, "O": 61.69}, "method": "One small cell of this glass, which a learned potential quenched from the melt. r²SCAN in the DFT code relaxed the atoms without spin, in a cell whose volume the potential had set, and HSE06 was run on the result. A gap lies between a cell's highest filled and lowest empty levels at Γ, so tail and defect states count. The formation energy is from the elements' crystals and O₂ and N₂ molecules, with no correction. The quench is many orders of magnitude faster than any real melt's, and the glass has no hydrogen or pores, so a deposited film may be denser or lighter. This composition may crystallise or unmix when it is really melted.", "check_against_measurements": "None of these values has been checked against measurements.", "atoms_in_the_cell": {"Al": 10, "O": 50, "Si": 13, "Sr": 6, "Y": 2}, "shows_crystalline_order": false, "formation_energy_ev_per_atom": -3.14, "r2scan_gap_ev": 4.352, "hse06_gap_ev": 5.46, "relaxation": {"converged": true, "steps": 6, "energy_change_ev": -0.094, "largest_force_left_ev_per_angstrom": 0.049}, "structure_from_the_learned_potential": {"cubic_cell_side_angstrom": 10.441, "positions_angstrom": {"Al": [[5.952, 3.774, 5.057], [8.124, 2.151, 3.528], [2.748, 4.079, 8.962], [9.687, 2.136, 8.251], [9.664, 2.338, 1.068], [0.176, 5.07, 10.21], [4.098, 9.054, 3.633], [7.296, 2.076, 10.425], [6.308, 6.943, 4.369], [2.929, 6.929, 7.622]], "O": [[7.326, 0.389, 9.956], [1.022, 4.145, 9.053], [5.915, 5.278, 4.178], [10.013, 1.985, 2.904], [4.005, 3.175, 2.026], [7.142, 3.931, 6.367], [8.784, 8.704, 9.013], [8.045, 6.977, 3.82], [7.518, 7.435, 0.648], [1.369, 6.162, 0.661], [6.397, 2.458, 3.898], [4.321, 10.314, 4.824], [5.654, 2.614, 10.324], [2.814, 0.459, 10.311], [2.752, 10.389, 7.709], [9.944, 0.637, 0.665], [8.847, 2.695, 9.752], [0.762, 1.296, 8.617], [2.693, 8.041, 3.746], [9.568, 9.32, 2.716], [6.946, 6.967, 8.591], [9.298, 8.623, 5.368], [5.185, 9.388, 0.048], [1.81, 7.589, 8.886], [6.371, 7.525, 5.996], [5.885, 4.935, 1.056], [1.367, 0.131, 2.406], [1.983, 7.201, 6.147], [0.481, 8.673, 0.562], [0.268, 0.287, 4.762], [3.154, 2.43, 8.449], [9.289, 6.087, 9.731], [4.42, 2.962, 5.518], [3.18, 5.218, 7.729], [9.175, 5.77, 5.917], [8.757, 3.653, 4.342], [2.997, 8.309, 0.715], [2.273, 5.38, 4.062], [7.919, 2.374, 1.664], [0.282, 6.925, 4.106], [2.004, 2.323, 3.838], [4.078, 10.239, 2.21], [9.701, 3.269, 6.861], [3.561, 4.489, 0.024], [4.523, 7.666, 7.917], [0.023, 3.955, 1.186], [8.791, 0.608, 7.772], [6.585, 9.457, 7.777], [8.111, 0.421, 4.121], [5.527, 8.085, 3.294]], "Si": [[8.68, 4.143, 5.914], [1.886, 6.908, 4.526], [3.774, 9.804, 0.646], [2.352, 1.037, 8.815], [9.365, 9.875, 4.269], [6.08, 7.876, 7.506], [0.145, 9.909, 1.53], [1.644, 7.663, 0.065], [4.872, 3.741, 0.751], [8.201, 7.266, 9.654], [7.875, 10.054, 8.655], [0.869, 1.231, 3.522], [9.288, 7.012, 4.845]], "Sr": [[6.983, 9.481, 1.797], [7.92, 5.195, 2.141], [4.835, 0.821, 6.961], [0.53, 9.377, 7.346], [2.139, 3.769, 5.989], [5.083, 6.934, 0.018]], "Y": [[4.302, 1.707, 3.652], [2.098, 4.374, 2.141]]}}, "structure_relaxed_by_dft": {"cubic_cell_side_angstrom": 10.441, "positions_angstrom": {"Al": [[5.928, 3.788, 5.062], [8.12, 2.152, 3.549], [2.757, 4.084, 8.947], [9.694, 2.143, 8.266], [9.658, 2.326, 1.076], [0.171, 5.057, 10.189], [4.086, 9.072, 3.621], [7.291, 2.089, 10.441], [6.286, 6.952, 4.372], [2.934, 6.935, 7.614]], "O": [[7.333, 0.403, 9.958], [1.033, 4.143, 9.04], [5.923, 5.284, 4.179], [10.0, 1.954, 2.908], [3.968, 3.198, 2.023], [7.127, 3.902, 6.366], [8.779, 8.71, 9.045], [8.029, 6.989, 3.823], [7.516, 7.4, 0.652], [1.364, 6.156, 0.651], [6.394, 2.484, 3.883], [4.308, 10.327, 4.808], [5.636, 2.599, 10.366], [2.858, 0.428, 10.269], [2.745, 10.392, 7.666], [9.95, 0.628, 0.662], [8.854, 2.693, 9.767], [0.769, 1.283, 8.617], [2.672, 8.06, 3.735], [9.582, 9.345, 2.737], [6.942, 6.967, 8.587], [9.293, 8.63, 5.376], [5.211, 9.34, 0.044], [1.808, 7.591, 8.89], [6.351, 7.531, 5.998], [5.87, 4.93, 1.092], [1.38, 0.149, 2.414], [1.997, 7.193, 6.133], [0.497, 8.672, 0.573], [0.277, 0.294, 4.776], [3.154, 2.429, 8.444], [9.299, 6.088, 9.705], [4.407, 2.956, 5.504], [3.194, 5.224, 7.718], [9.137, 5.775, 5.922], [8.756, 3.673, 4.345], [3.023, 8.281, 0.702], [2.291, 5.405, 4.046], [7.924, 2.372, 1.674], [0.266, 6.92, 4.122], [2.002, 2.33, 3.852], [4.09, 10.236, 2.186], [9.687, 3.265, 6.866], [3.577, 4.501, 0.003], [4.521, 7.683, 7.912], [0.049, 3.935, 1.176], [8.803, 0.607, 7.779], [6.599, 9.46, 7.782], [8.105, 0.432, 4.166], [5.51, 8.092, 3.296]], "Si": [[8.662, 4.137, 5.922], [1.872, 6.926, 4.516], [3.809, 9.781, 0.625], [2.368, 1.031, 8.788], [9.364, 9.889, 4.292], [6.079, 7.884, 7.506], [0.159, 9.917, 1.545], [1.659, 7.66, 0.071], [4.86, 3.749, 0.761], [8.198, 7.257, 9.648], [7.881, 10.059, 8.663], [0.869, 1.24, 3.531], [9.264, 7.01, 4.853]], "Sr": [[6.983, 9.448, 1.786], [7.864, 5.15, 2.226], [4.86, 0.814, 6.928], [0.54, 9.395, 7.351], [2.158, 3.786, 5.977], [5.091, 6.895, 10.406]], "Y": [[4.31, 1.711, 3.649], [2.111, 4.397, 2.138]]}}, "run_times": ["a learned potential's quench at 7 K/ps in LAMMPS, 4 melts to a run, 4 runs (399 to 402 atoms): 4,333 to 4,568 s each on 4 vCPUs (AMD EPYC).", "a learned potential's quench of 6 small cells in LAMMPS (78 atoms): 253 s on 4 vCPUs (AMD EPYC).", "r²SCAN relaxation, 6 runs (76 to 81 atoms): 38 to 66 s each on 16 vCPUs (AMD EPYC, Intel Xeon).", "r²SCAN single point, 6 runs (76 to 81 atoms): 10 to 12 s each on 16 vCPUs (AMD EPYC, Intel Xeon).", "HSE06 single point, 6 runs (76 to 81 atoms): 18 to 26 s each on 16 vCPUs (AMD EPYC, Intel Xeon)."]}